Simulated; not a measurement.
{"reaction": "MoCp2 + Si(CH3)(OSiH3)3 → Mo(Si(OSiH3)3)(CH3)Cp2", "site": "Si(CH3)(OSiH3)3 stands for a methyl. The surface is a low-k SiOCH.", "fragment": "MoCp2 is a fragment of the precursor MoH2Cp2, and the cost of making it is left out.", "what": "Oxidative addition. It breaks Si–C, and makes Mo–Si and Mo–C.", "abbreviations": {"Cp": "cyclopentadienyl, C5H5"}, "about": "In area-selective deposition, unwanted growth often starts at a few sites or flaws of the surface that should stay bare. This is one first reaction at such a site, of a precursor, a fragment of one, an inhibitor, a co-reactant or a by-product. The second reactant is a small molecule that stands for one site of a surface, and its other groups only cap the bonds that would go on into the solid. It's free in the gas, so it lacks the solid's stiffness, crowding and neighbouring sites, and a cap that bends round and binds can set a value or a trend. Each molecule is taken as a monomer, though some dimerise, as many of Al's do. The entropies and rates are those of two free molecules, so they don't give a chance of sticking to a surface. The reaction was listed by rule, so the same pair may react faster in another way, and its molecules may never have been made. A complex may be held by a cap, and needn't be the lowest. Formulas show which atoms were joined at the start, and no multiple bonds.", "method": {"program": "PySCF 2.15.1, in Gaussian basis sets with density fitting. Elements beyond Kr have scalar-relativistic core potentials, and lighter ones no relativity.", "search": "The learned potential OrbMol-v2 searched each molecule's shapes, conformers and spins. It sought the path from random guesses with the bonds half made, and by drawing the free molecules together, and followed each saddle down on both sides. Isomers of one complex are taken to interconvert freely.", "structures": "The lowest few forms of each molecule and the lowest path's saddles were relaxed in ωB97X-D3(BJ), in def2-TZVP with def2-SVP on C and H. So were that path's intermediates, and the reactants' complex and the deepest one where the potential binds them by over 34 kJ/mol, in one whole spin. That functional also gave the harmonic vibrations (by finite differences), the dipoles, the Mayer bond orders and the Hirshfeld charges, whose free atoms are spherical, spin-restricted Hartree–Fock ones.", "energies": "Single points on those structures in def2-TZVPD, with no counterpoise correction. ωB97M-V is the main method, and each molecule has the spin that is lowest in it. Open shells are unrestricted, and so is a singlet saddle, pair's complex or molecule with a partly filled d shell, where ωB97X-D3(BJ) finds that lower. Those states were tested for stability only in that functional, from which the others start. The d⁰ molecules of Cr, Ru and Os were tested too, unless a doubt says otherwise, but are taken as open shells only where all four functionals prefer that by 8 kJ/mol or more, since exact exchange favours it. Other singlet molecules are restricted and untested. r²SCAN has no exact exchange, and usually puts barriers too low. Spin–orbit coupling is left out, but for the levels of free O, OH and halogen atoms, which are from separate first-order PBE0 runs in our DFT code.", "thermal_terms": "Ideal gases at 1 bar, of rigid rotors with unscaled harmonic vibrations, each in one conformer. The entropy of modes under about 100 cm⁻¹ is damped by Grimme's formula. All the methods share these terms.", "rates": "Transition-state theory from the free reactants over each saddle, with Eckart's tunnelling. That is in series with their meeting, as hard spheres 5 Å across, and with the products' parting, by detailed balance with such a meeting (or for a single product, with its falling apart at kT/h). They're forward rates, in the limit of high pressure, with any complex in a steady state. An error of 10 kJ/mol changes one eightfold at 300 °C. The shared entropies' error can be tenfold too, and isn't in the spread."}, "known_errors": ["Against measurements on small molecules, ωB97M-V missed three of our five marks. Its reaction enthalpies are off by 7 kJ/mol on average (8%) in 27 cases with no transition metal, which passed, and by 20 (24%) in 14 with one, which missed. Its 16 rates of abstraction are off threefold on average, which passed. Its 12 other rates are off twentyfold, and their changes between like cases by 106%, which missed. The worst are its only two of transition metals: Ti(NMe2)4 with NH3 is ten million times too slow, for no known reason, and Fe(CO)4 with H2, which changes spin, 20,000 times too fast. Its 20 activation energies are off by 7 kJ/mol (42%), which missed. In that order CCSD(T), which lacks that Ti case, is off by 6%, 16%, elevenfold, eightfold and 21%. Four more cases have no calculated rate. Nearly all the rates are of silanes and germanes, and none is of Mo, W, Ru, Rh or Ir, nor of an exchange between centres, a silylation, an addition to an oxo or a transfer of O.", "In 47 random cases with a rate, most of them small, a separate search from other random starts gave one over ten times higher in 1 (2%), by 300,000 times, and over ten times lower in 2.", "DFT refines only the potential's lowest saddle for a stage, unless that fails. ", "No site's model was checked against a measurement on a surface. So a small difference between two sites may be chance."], "molecules": {"MoCp2": {"spin": "triplet", "other_spins_over_it_kJ_mol": {"singlet, as one determinant that mixes spins (⟨S²⟩ is 0.99 in ωB97M-V), so the pure spin's gap can be twice this": {"ωB97M-V": 22.6, "PW6B95-D3(BJ)": 20.4, "PBE0-D3(BJ)": 22.7, "r²SCAN-D4": 25.3}}, "charges_e": ["Mo +0.36"], "dipole_D": 0.05, "symmetry_number": 10}, "Si(CH3)(OSiH3)3": {"spin": "singlet", "reacting_bonds": ["Si–C 1.84 Å, order 1.22"], "charges_e": ["Si +0.57"], "dipole_D": 0.15, "symmetry_number": 3}, "Mo(Si(OSiH3)3)(CH3)Cp2": {"spin": "singlet", "reacting_bonds": ["Mo–Si 2.46 Å, order 0.87", "Mo–C 2.25 Å, order 0.98"], "charges_e": ["Mo +0.38"], "dipole_D": 4.59, "symmetry_number": 1}}, "the_parted_bond_in_the_product": "Si–C 2.86 Å, order 0.00", "reaction_enthalpy_at_298_K_kJ_mol": {"ωB97M-V": -53.8, "PW6B95-D3(BJ)": -75.1, "PBE0-D3(BJ)": -58.3, "r²SCAN-D4": -55.3, "range": "21.3 kJ/mol, 35% of their mean size", "signs": "agree"}, "of_which_zero_point_kJ_mol": 16.5, "reaction_entropy_at_298_K_J_mol_K": -225.7, "ωB97M-V_reaction_free_energy_at_1_bar_kJ_mol": {"100 °C": 29.9, "200 °C": 51.5, "300 °C": 72.9, "400 °C": 94.0}, "paths": [{"whole_spin": "singlet", "tries": 224, "path": "The lowest found. A lower one may exist.", "stages": [{"saddle_between": "the reactants' complex and the product, by descents on the potential, whose saddle is like this one", "imaginary_mode_cm-1": "76i", "enthalpy_over_the_free_reactants_at_298_K_kJ_mol": {"ωB97M-V": 48.5, "PW6B95-D3(BJ)": 23.9, "PBE0-D3(BJ)": 42.1, "r²SCAN-D4": 46.1, "range": "24.6 kJ/mol, 61% of their mean size", "signs": "agree"}, "of_which_zero_point_kJ_mol": 13.6, "entropy_at_298_K_J_mol_K": -244.1, "parting": ["Si–C 1.87 Å, order 0.98"], "forming": ["Mo–Si 3.05 Å, order 0.22", "Mo–C 2.51 Å, order 0.33"], "other_bonds_between_the_two": ["Mo–H 1.91 Å, order 0.24"], "charge_on_the_first_reactants_atoms_e": 0.15, "structure_Å": "Mo 0.00 0.00 0.00; C -0.23 1.63 -1.52; H -0.45 1.43 -2.56; C -1.20 1.84 -0.48; H -2.28 1.83 -0.61; C -0.50 2.12 0.73; H -0.94 2.41 1.68; C 0.90 2.08 0.41; H 1.70 2.23 1.13; C 1.08 1.79 -0.96; H 2.03 1.74 -1.50; C -1.56 -1.22 -1.02; H -2.50 -0.80 -1.36; C -1.34 -1.85 0.24; H -2.09 -2.07 0.99; C 0.03 -2.26 0.24; H 0.52 -2.74 1.08; C 0.66 -1.94 -1.00; H 1.66 -2.21 -1.32; C -0.34 -1.28 -1.79; H -0.20 -0.93 -2.80; C 1.19 -0.31 2.18; H 1.67 -1.23 2.55; H 1.72 0.55 2.61; H 1.54 -0.32 1.09; Si -0.50 -0.38 2.98; O -0.78 -1.99 3.23; Si -2.07 -2.76 3.88; H -2.33 -2.29 5.27; H -1.78 -4.21 3.89; H -3.29 -2.51 3.06; O -0.10 0.31 4.44; Si -1.03 1.23 5.43; H -1.38 2.52 4.78; H -2.28 0.53 5.83; H -0.23 1.51 6.65; O -1.99 0.29 2.80; Si -3.39 0.60 2.04; H -3.64 -0.28 0.87; H -3.42 2.01 1.58; H -4.49 0.40 3.02"}]}, {"whole_spin": "triplet", "tries": 224, "path": "The lowest found. A lower one may exist.", "stages": [{"saddle_between": "the reactants' complex and the product, by descents in DFT", "imaginary_mode_cm-1": "200i", "enthalpy_over_the_free_reactants_at_298_K_kJ_mol": {"ωB97M-V": 121.9, "PW6B95-D3(BJ)": 98.4, "PBE0-D3(BJ)": 113.1, "r²SCAN-D4": 112.2, "range": "23.5 kJ/mol, 21% of their mean size", "signs": "agree"}, "of_which_zero_point_kJ_mol": 9.4, "entropy_at_298_K_J_mol_K": -225.6, "parting": ["Si–C 2.09 Å, order 0.69"], "forming": ["Mo–Si 2.53 Å, order 0.68", "Mo–C 2.54 Å, order 0.44"], "charge_on_the_first_reactants_atoms_e": 0.41, "spin_on_them": 1.82, "structure_Å": "Mo 0.00 0.00 0.00; C -0.67 1.80 -1.26; H -1.32 1.79 -2.14; C -1.10 1.97 0.09; H -2.13 2.02 0.43; C 0.06 2.08 0.91; H 0.07 2.22 1.99; C 1.21 1.98 0.07; H 2.24 2.01 0.40; C 0.76 1.81 -1.27; H 1.38 1.70 -2.15; C -1.25 -1.97 0.44; H -2.11 -2.30 -0.14; C -1.29 -1.06 1.53; H -2.17 -0.52 1.89; C 0.02 -1.00 2.09; H 0.33 -0.40 2.95; C 0.84 -1.93 1.38; H 1.90 -2.11 1.56; C 0.05 -2.58 0.41; H 0.38 -3.31 -0.31; C 1.39 -1.13 -1.81; H 1.51 -2.20 -1.98; H 2.02 -0.88 -0.93; H 1.80 -0.57 -2.65; Si -0.64 -0.94 -2.26; O -2.34 -0.66 -2.28; Si -3.66 -0.05 -1.59; H -3.71 1.43 -1.70; H -3.73 -0.38 -0.14; H -4.87 -0.61 -2.25; O -0.77 -2.57 -2.60; Si -2.11 -3.42 -3.00; H -1.68 -4.82 -3.23; H -3.11 -3.43 -1.90; H -2.76 -2.92 -4.23; O -0.30 -0.09 -3.65; Si -1.34 0.45 -4.79; H -2.18 -0.63 -5.36; H -0.52 1.04 -5.88; H -2.23 1.52 -4.26"}], "lowest_complexes_found": [{"what": "the reactants' complex", "enthalpy_over_the_free_reactants_at_298_K_kJ_mol": {"ωB97M-V": -26.2, "PW6B95-D3(BJ)": -29.3, "PBE0-D3(BJ)": -27.4, "r²SCAN-D4": -23.7, "range": "5.6 kJ/mol, 21% of their mean size", "signs": "agree"}, "entropy_at_298_K_J_mol_K": -161.8, "parting": ["Si–C 1.84 Å, order 1.23"], "forming": ["Mo–Si 4.61 Å, order 0.00", "Mo–C 4.25 Å, order 0.00"], "charge_on_the_first_reactants_atoms_e": 0.02, "spin_on_them": 1.97}]}], "rates": {"whole_spin": "singlet", "°C": [100, 200, 300, 400], "log10_rate_constant_cm3_per_molecule_and_s": {"ωB97M-V": [-25.8, -24.1, -23.0, -22.1], "PW6B95-D3(BJ)": [-22.4, -21.4, -20.7, -20.2], "PBE0-D3(BJ)": [-25.0, -23.4, -22.4, -21.6], "r²SCAN-D4": [-25.5, -23.9, -22.7, -21.9], "range": [3.4, 2.7, 2.3, 1.9]}, "ωB97M-V_log10_chance_per_collision": [-16.2, -14.5, -13.4, -12.6], "ωB97M-V_limited_at_300_°C_by": "a saddle", "ωB97M-V_tunnelling_factor_at_the_highest_saddle": [1.0, 1.0, 1.0, 1.0]}, "doubts": ["Some of these results are doubtful; see the notes after them."], "notes_on_the_results": {"doubts": ["The rate is the singlet path's, which the reactants in their lowest spins can reach only by a change of spin. That crossing wasn't calculated, and can make it far slower.", "The triplet path, which the reactants enter with no crossing, gives a log10 rate constant of -28.5 at 300 °C in ωB97M-V, which is what would remain if they never crossed on the way in."]}, "run_times": ["search over shapes, conformers and spins, with the learned potential OrbMol-v2, 2 runs (20 to 21 atoms): 109 to 271 s each on 4 vCPUs (AMD EPYC).", "ωB97X-D3(BJ) relaxations and vibrations, and single points in four functionals, in PySCF (21 atoms): 5,452 s on 8 vCPUs (AMD EPYC).", "ωB97X-D3(BJ) relaxations and vibrations, and single points in four functionals, in PySCF (20 atoms): 697 s on 16 vCPUs (AMD EPYC).", "search over shapes, conformers and spins, with the learned potential OrbMol-v2 (41 atoms): 874 s on 16 vCPUs (AMD EPYC).", "ωB97X-D3(BJ) relaxations and vibrations, and single points in four functionals, in PySCF (41 atoms): 29,914 s on 32 vCPUs (Intel Xeon).", "search for a reaction's path, with the learned potential OrbMol-v2, 4 runs (41 atoms): 2,978 to 5,386 s each on 16 vCPUs (AMD EPYC).", "ωB97X-D3(BJ) saddle search and vibrations, and single points in four functionals, in PySCF (41 atoms): 19,865 s on 32 vCPUs (Intel Xeon).", "a saddle search in PySCF, with no result as it passed its time limit: 60,004 s on 32 vCPUs (AMD EPYC).", "ωB97X-D3(BJ) saddle search and vibrations, and single points in four functionals, in PySCF (41 atoms): 34,002 s on 60 vCPUs (Intel Xeon).", "ωB97X-D3(BJ) relaxation of a complex, its vibrations, and single points in four functionals, in PySCF (41 atoms): 30,122 s on 32 vCPUs (AMD EPYC)."]}